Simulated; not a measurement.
{"material": "Pnma GeS(100) on P6₃/mmc MoTe₂(0001)", "family": "junctions of semiconductors and insulators", "design": {"substrate": "MoTe2", "film": "GeS", "fit": 1}, "method": "One abrupt interface between two stoichiometric slabs in vacuum, at 0 K, with the film strained to the substrate. Indices are on the axes of each space group's standard setting. Each crystal was relaxed beforehand in r²SCAN+rVV10 in VASP. The learned potential PET-MAD ranked its faces and endings, and with D3 chose the arrangement, and but for magnetic metals and some other magnets set the film's thinning and inner displacements and each slab's far face, which DFT holds as they are. r²SCAN+rVV10 in our DFT code (PAW, 480 eV, dipole correction) relaxed up to 6 Å on each side of the interface, and the same atoms of each slab alone, for up to three pairs of endings. The values are those of the pair with the highest work of separation less the cost of its two cuts, which is the potential's less what the bare slabs gain in DFT. Band edges are those of the unstrained bulk crystals in HSE06, plus any spin–orbit shift from r²SCAN in VASP, lined up by the atoms' potentials in each slab's middle, and followed to the interface along any field there.", "check_against_measurements": {"summary": "The valence offsets were compared with published measurements on 103 pairs, whatever face was measured, and the conduction offsets on 40, many of them derived from measured gaps. They were 0.91 and 0.93 eV off (root mean square). Half of the valence offsets were within 0.38 eV, but 19 missed by over 1 eV, and the worst by 3.9 eV. Sorted afterwards, those with a face that is said to be made neutral by a partly filled plane, or with a warning of a field, did no better than predicting no change, and those with a gap of over 6 eV were about 1.2 eV off. The work and the dipole are unchecked. About a fifth of the library was added after this comparison: most of its magnets, ordered alloys and semimetals, every crystal of over 24 atoms, and those with Pr, Nd or a noble gas.", "properties": {"valence offset": {"bar": "missed, with a mean error in a change of 0.92 eV, against a bar of 0.35 and 1.76 for predicting no change", "least_change_taken_as_resolved": "0.95 eV"}, "conduction offset": {"bar": "missed, with a mean error in a change of 0.70 eV, against a bar of 0.35 and 1.42 for predicting no change", "least_change_taken_as_resolved": "0.95 eV"}}}, "warnings": ["Nothing tests how far the two crystals would react in time, or whether this interface could be grown. Other faces, endings or oxygen contents can give very different values."], "substrate": {"formula": "MoTe2", "space_group": "P6_3/mmc", "lattice_lengths_A": [3.546, 3.546, 14.239], "face": "(0001)", "cells_in_the_ending": 1, "outer_planes_before_relaxing": "Te, Mo at 1.8 Å", "on_the_relaxed_bare_face": "each element's outermost atom lies at a depth of 0.0 Å for Te and 1.8 Å for Mo", "hse06_gap_eV": 1.21, "r2scan_rvv10_gap_without_spin_orbit_coupling_eV": 0.9, "spin_orbit_coupling_included": true, "bare_ionisation_energy_eV": 5.14, "bare_electron_affinity_eV": 3.93}, "film": {"formula": "GeS", "space_group": "Pnma", "lattice_lengths_A": [10.519, 3.602, 4.409], "face": "(100)", "cells_in_the_ending": 1, "outer_planes_before_relaxing": "GeS, GeS at 2.5 Å", "on_the_relaxed_bare_face": "each element's outermost atom lies at a depth of 0.0 Å for Ge and 0.3 Å for S", "note": "The lattice lengths are the unstrained crystal's, and the bare levels the strained film's.", "hse06_gap_eV": 1.69, "r2scan_rvv10_gap_without_spin_orbit_coupling_eV": 1.3, "spin_orbit_coupling_included": true, "bare_ionisation_energy_eV": 5.23, "bare_electron_affinity_eV": 3.54}, "fit": "4 cells of GeS(100) on 6 of MoTe₂(0001), with [010] along [11-20], in 65.3 Å² and 152 atoms; the film is strained by +4.5% and −1.6% in the plane and −0.1% along its normal", "values": {"valence_offset_eV": -0.01, "conduction_offset_eV": 0.47, "work_of_separation_J_per_m2": 0.34, "shortest_distance_across_A": 3.57, "interface_dipole_eV": 0.08, "alignment": "between types I and II, as the two valence edges are nearly level"}, "standard_errors": {}, "definitions": {"valence_offset_eV": "The film's valence edge less the substrate's.", "conduction_offset_eV": "The film's conduction edge less the substrate's.", "work_of_separation_J_per_m2": "The energy to part the interface into two relaxed slabs, with the film still strained.", "shortest_distance_across_A": "The shortest distance between an atom of the substrate and one of the film.", "interface_dipole_eV": "How far joining raises the film's levels against the substrate's, from where a common vacuum level puts them."}, "search": ["the learned potential PET-MAD, with D3's dispersion, relaxed 32 placings, and has a work of separation of 0.32 J/m² for this one", "MoTe₂ ends, before relaxing and in one cell of its face, in Te, Mo at 1.8 Å", "GeS ends, before relaxing and in one cell of its face, in GeS, GeS at 2.5 Å"], "other_endings": [], "bonding": "shortest distance across 3.57 Å (Ge–Te, the film's atom first); contacts within 1.17 times their covalent radii and 0.7 Å of both atoms' shortest: none", "structure": {"cell_A": [[3.546, 0.0, 0.0], [0.0, 18.425, 0.0], [0.0, 0.0, 67.2]], "symbols": "Te Mo Te Te Mo Te Te Mo Te Te Mo Te Te Mo Te Te Mo Te Te Mo Te Te Mo Te Te Mo Te Te Mo Te Te Mo Te Te Mo Te Te Mo Te Te Mo Te Te Mo Te Te Mo Te Te Mo Te Te Mo Te Te Mo Te Te Mo Te Te Mo Te Te Mo Te Te Mo Te Te Mo Te Ge S S Ge Ge S S Ge Ge S S Ge Ge S S Ge Ge S S Ge Ge S S Ge Ge S S Ge Ge S S Ge Ge S S Ge Ge S S Ge Ge S S Ge Ge S S Ge Ge S S Ge Ge S S Ge Ge S S Ge Ge S S Ge Ge S S Ge Ge S S Ge Ge S S Ge Ge S S Ge", "substrate_atoms": 72, "positions_from_the_learned_potential_A": [[1.77, 1.02, 7.55], [3.54, 2.05, 9.34], [1.77, 1.02, 11.13], [0.0, 2.05, 14.61], [1.77, 1.02, 16.4], [0.0, 2.05, 18.2], [1.77, 1.02, 21.73], [0.0, 2.05, 23.52], [1.77, 1.02, 25.32], [0.04, 2.05, 28.81], [1.81, 1.04, 30.61], [0.04, 2.07, 32.4], [3.54, 4.09, 7.55], [1.77, 5.12, 9.34], [3.54, 4.09, 11.13], [1.77, 5.12, 14.61], [3.55, 4.09, 16.4], [1.77, 5.12, 18.2], [3.55, 4.09, 21.73], [1.77, 5.12, 23.52], [3.55, 4.09, 25.32], [1.82, 5.12, 28.8], [0.04, 4.1, 30.6], [1.82, 5.13, 32.39], [1.77, 7.17, 7.55], [3.54, 8.19, 9.34], [1.77, 7.16, 11.13], [3.55, 8.19, 14.61], [1.77, 7.17, 16.4], [3.55, 8.19, 18.2], [1.77, 7.17, 21.73], [3.55, 8.19, 23.52], [1.77, 7.17, 25.32], [0.04, 8.19, 28.8], [1.82, 7.17, 30.59], [0.04, 8.19, 32.38], [3.54, 10.24, 7.55], [1.77, 11.26, 9.34], [3.54, 10.24, 11.13], [1.77, 11.26, 14.61], [3.55, 10.24, 16.4], [1.77, 11.26, 18.2], [3.55, 10.24, 21.73], [1.77, 11.26, 23.52], [3.55, 10.24, 25.32], [1.81, 11.26, 28.79], [0.04, 10.24, 30.59], [1.81, 11.26, 32.38], [1.77, 13.31, 7.55], [3.54, 14.33, 9.34], [1.77, 13.31, 11.13], [3.55, 14.33, 14.61], [1.77, 13.31, 16.4], [3.55, 14.33, 18.2], [1.77, 13.31, 21.73], [3.55, 14.33, 23.52], [1.77, 13.31, 25.32], [0.03, 14.34, 28.79], [1.8, 13.31, 30.58], [0.03, 14.32, 32.37], [3.54, 16.38, 7.55], [1.77, 17.4, 9.34], [3.54, 16.38, 11.13], [1.77, 17.4, 14.61], [3.55, 16.38, 16.4], [1.77, 17.4, 18.2], [3.55, 16.38, 21.73], [1.77, 17.4, 23.52], [3.55, 16.38, 25.32], [1.81, 17.41, 28.81], [0.03, 16.39, 30.6], [1.81, 17.41, 32.39], [2.01, 11.77, 59.65], [0.24, 10.16, 59.33], [2.02, 12.45, 57.33], [0.24, 14.06, 57.01], [2.01, 10.61, 54.31], [0.24, 12.23, 54.01], [2.02, 14.53, 51.96], [0.24, 12.92, 51.67], [2.02, 11.71, 49.06], [0.24, 10.1, 48.76], [2.02, 12.4, 46.72], [0.24, 14.01, 46.42], [2.01, 10.61, 43.8], [0.24, 12.23, 43.5], [2.02, 14.53, 41.45], [0.24, 12.92, 41.16], [2.01, 11.72, 38.45], [0.23, 10.11, 38.12], [2.03, 12.47, 36.14], [0.26, 14.11, 35.91], [2.01, 7.16, 59.65], [0.24, 5.56, 59.33], [2.02, 7.84, 57.33], [0.24, 9.45, 57.01], [2.01, 6.0, 54.31], [0.24, 7.62, 54.01], [2.02, 9.92, 51.96], [0.24, 8.31, 51.67], [2.02, 7.1, 49.06], [0.24, 5.49, 48.76], [2.02, 7.79, 46.72], [0.24, 9.4, 46.42], [2.01, 6.0, 43.8], [0.24, 7.62, 43.5], [2.02, 9.92, 41.45], [0.24, 8.31, 41.16], [1.99, 7.13, 38.4], [0.22, 5.52, 38.09], [2.0, 7.84, 36.06], [0.23, 9.46, 35.78], [2.01, 2.56, 59.65], [0.24, 0.95, 59.33], [2.02, 3.24, 57.33], [0.24, 4.85, 57.01], [2.01, 1.4, 54.31], [0.24, 3.01, 54.01], [2.02, 5.31, 51.96], [0.24, 3.71, 51.67], [2.02, 2.5, 49.06], [0.24, 0.88, 48.76], [2.02, 3.19, 46.72], [0.24, 4.8, 46.42], [2.01, 1.4, 43.8], [0.24, 3.01, 43.5], [2.02, 5.31, 41.45], [0.24, 3.71, 41.16], [2.0, 2.53, 38.4], [0.23, 0.92, 38.12], [1.99, 3.21, 36.06], [0.22, 4.83, 35.77], [2.01, 16.38, 59.65], [0.24, 14.77, 59.33], [2.02, 17.06, 57.33], [0.24, 0.24, 57.01], [2.01, 15.22, 54.31], [0.24, 16.83, 54.01], [2.02, 0.71, 51.96], [0.24, 17.52, 51.67], [2.02, 16.32, 49.06], [0.24, 14.7, 48.76], [2.02, 17.0, 46.72], [0.24, 0.19, 46.42], [2.01, 15.22, 43.8], [0.24, 16.83, 43.5], [2.02, 0.71, 41.45], [0.24, 17.52, 41.16], [2.02, 16.34, 38.54], [0.25, 14.72, 38.26], [2.01, 16.98, 36.19], [0.24, 0.15, 35.82]], "relaxed_positions_A": [[1.77, 1.02, 7.55], [3.54, 2.05, 9.34], [1.77, 1.02, 11.13], [0.0, 2.05, 14.61], [1.77, 1.02, 16.4], [0.0, 2.05, 18.2], [1.77, 1.02, 21.73], [0.0, 2.05, 23.52], [1.77, 1.02, 25.32], [0.03, 2.05, 28.82], [1.81, 1.03, 30.62], [0.04, 2.06, 32.42], [3.54, 4.09, 7.55], [1.77, 5.12, 9.34], [3.54, 4.09, 11.13], [1.77, 5.12, 14.61], [3.55, 4.09, 16.4], [1.77, 5.12, 18.2], [3.55, 4.09, 21.73], [1.77, 5.12, 23.52], [3.55, 4.09, 25.32], [1.81, 5.12, 28.81], [0.04, 4.1, 30.61], [1.82, 5.13, 32.4], [1.77, 7.17, 7.55], [3.54, 8.19, 9.34], [1.77, 7.16, 11.13], [3.55, 8.19, 14.61], [1.77, 7.17, 16.4], [3.55, 8.19, 18.2], [1.77, 7.17, 21.73], [3.55, 8.19, 23.52], [1.77, 7.17, 25.32], [0.04, 8.19, 28.81], [1.81, 7.16, 30.6], [0.04, 8.19, 32.39], [3.54, 10.24, 7.55], [1.77, 11.26, 9.34], [3.54, 10.24, 11.13], [1.77, 11.26, 14.61], [3.55, 10.24, 16.4], [1.77, 11.26, 18.2], [3.55, 10.24, 21.73], [1.77, 11.26, 23.52], [3.55, 10.24, 25.32], [1.8, 11.25, 28.8], [0.03, 10.23, 30.6], [1.8, 11.25, 32.4], [1.77, 13.31, 7.55], [3.54, 14.33, 9.34], [1.77, 13.31, 11.13], [3.55, 14.33, 14.61], [1.77, 13.31, 16.4], [3.55, 14.33, 18.2], [1.77, 13.31, 21.73], [3.55, 14.33, 23.52], [1.77, 13.31, 25.32], [0.03, 14.33, 28.81], [1.8, 13.3, 30.59], [0.02, 14.32, 32.38], [3.54, 16.38, 7.55], [1.77, 17.4, 9.34], [3.54, 16.38, 11.13], [1.77, 17.4, 14.61], [3.55, 16.38, 16.4], [1.77, 17.4, 18.2], [3.55, 16.38, 21.73], [1.77, 17.4, 23.52], [3.55, 16.38, 25.32], [1.8, 17.41, 28.82], [0.03, 16.38, 30.61], [1.8, 17.4, 32.4], [2.0, 11.84, 59.62], [0.23, 10.23, 59.29], [2.0, 12.52, 57.29], [0.23, 14.13, 56.98], [2.0, 10.68, 54.27], [0.23, 12.3, 53.98], [2.0, 14.6, 51.93], [0.23, 12.99, 51.63], [2.01, 11.78, 49.02], [0.23, 10.17, 48.72], [2.01, 12.47, 46.68], [0.23, 14.08, 46.38], [2.0, 10.68, 43.76], [0.23, 12.3, 43.47], [2.0, 14.6, 41.41], [0.23, 12.99, 41.12], [2.01, 11.71, 38.44], [0.24, 10.11, 38.11], [2.02, 12.48, 36.13], [0.25, 14.11, 35.93], [2.0, 7.23, 59.62], [0.23, 5.63, 59.29], [2.0, 7.91, 57.29], [0.23, 9.52, 56.98], [2.0, 6.07, 54.27], [0.23, 7.69, 53.98], [2.0, 9.99, 51.93], [0.23, 8.38, 51.63], [2.01, 7.17, 49.02], [0.23, 5.56, 48.72], [2.01, 7.86, 46.68], [0.23, 9.47, 46.38], [2.0, 6.07, 43.76], [0.23, 7.69, 43.47], [2.0, 9.99, 41.41], [0.23, 8.38, 41.12], [1.99, 7.14, 38.37], [0.22, 5.52, 38.09], [1.99, 7.84, 36.02], [0.22, 9.46, 35.76], [2.0, 2.63, 59.62], [0.23, 1.02, 59.29], [2.0, 3.31, 57.29], [0.23, 4.92, 56.98], [2.0, 1.47, 54.27], [0.23, 3.08, 53.98], [2.0, 5.38, 51.93], [0.23, 3.78, 51.63], [2.01, 2.57, 49.02], [0.23, 0.95, 48.72], [2.01, 3.26, 46.68], [0.23, 4.87, 46.38], [2.0, 1.47, 43.76], [0.23, 3.08, 43.47], [2.0, 5.38, 41.41], [0.23, 3.78, 41.12], [2.0, 2.53, 38.39], [0.23, 0.92, 38.12], [1.99, 3.2, 36.04], [0.21, 4.82, 35.76], [2.0, 16.45, 59.62], [0.23, 14.84, 59.29], [2.0, 17.13, 57.29], [0.23, 0.31, 56.98], [2.0, 15.29, 54.27], [0.23, 16.9, 53.98], [2.0, 0.78, 51.93], [0.23, 17.59, 51.63], [2.01, 16.39, 49.02], [0.23, 14.77, 48.72], [2.01, 17.07, 46.68], [0.23, 0.26, 46.38], [2.0, 15.29, 43.76], [0.23, 16.9, 43.47], [2.0, 0.78, 41.41], [0.23, 17.59, 41.12], [2.02, 16.34, 38.55], [0.24, 14.72, 38.28], [2.01, 16.97, 36.18], [0.24, 0.14, 35.83]], "largest_force_eV_per_A": 0.02}, "run_times": ["structure search with the learned potential PET-MAD and D3 (152 atoms): 185 s on 16 vCPUs (AMD EPYC).", "r²SCAN+rVV10 potentials and edges of a bulk crystal in our DFT code, 2 runs (6 to 8 atoms): 4 to 6 s each on 16 vCPUs (AMD EPYC, Intel Xeon).", "HSE06 band edges of a bulk crystal in our DFT code, 2 runs (6 to 8 atoms): 6 to 31 s each on 16 vCPUs (AMD EPYC, Intel Xeon).", "r²SCAN+rVV10 relaxation of a slab in our DFT code, 3 runs (72 to 152 atoms): 60 to 674 s each on 16 vCPUs (AMD EPYC, Intel Xeon).", "r²SCAN+rVV10 single point of a slab in our DFT code, 3 runs (72 to 152 atoms): 42 to 265 s each on 16 vCPUs (AMD EPYC, Intel Xeon)."]}